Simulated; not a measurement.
{"material": "P-3m1 Sb₂Te(0001) on Fm-3m CaF₂(111)", "family": "metals on semiconductors and insulators", "design": {"substrate": "CaF2", "film": "Sb2Te", "fit": 1}, "method": "One abrupt interface between two stoichiometric slabs in vacuum, at 0 K, with the film strained to the substrate. Each crystal was relaxed beforehand in r²SCAN+rVV10 in VASP. The learned potential PET-MAD ranked its faces and endings, and with D3 chose the arrangement, and but for a ferromagnet set the film's thinning and inner displacements and each slab's far face, which DFT holds as they are. r²SCAN+rVV10 in our DFT code (PAW, 480 eV, dipole correction) relaxed up to 6 Å on each side of the interface, and the same atoms of each slab alone, for up to three pairs of endings. The values are those of the pair with the highest work of separation less what its two cuts cost in the potential. Band edges are those of the unstrained bulk crystals in HSE06, plus any spin–orbit shift from r²SCAN in VASP, lined up by the atoms' potentials in each slab's middle, and followed to the interface along any field there.", "check_against_measurements": {"summary": "The barriers were compared with published measurements on 249 pairs, whatever face was measured and with a pair's two barriers related by its measured gap, and were 0.45 eV off for electrons and 0.53 for holes (root mean square), with the largest misses on wide gaps. Their differences between two substrates under one metal beat predicting none, though for electrons only narrowly without the gaps of over 5 eV, but those between two metals on one substrate didn't: they were 0.44 eV off against 0.38, though 70% of those measured at 0.2 eV or more had the right sign. The works were compared with those of 62 pairs, mostly from liquid drops on ceramics or glass and then raised by 28% (the median by which the solid metals' calculated surface energies exceed their liquids' measured surface tensions), and were 0.76 J/m² too high on average, most of all on nitrides, SiC and diamond, and their differences were worse than predicting none (1.04 against 0.54 J/m²). The dipole is unchecked. Where two metals' barriers were calculated to differ by 0.65 eV or more, the measured difference was typically a third of that, so a ranking of metals is the calculation's, and may not hold in real contacts. The 25 electron barriers that were calculated at 0.6 eV or less, with 1.5 eV or more for holes, were 0.5 eV too low on average. About a fifth of the library was added after this comparison: most of its magnets, ordered alloys and semimetals, every crystal of over 24 atoms, and those with Pr, Nd or a noble gas. Eleven electron barriers with those metals, seven of them Cr's, were then 0.77 eV off, or 0.43 without Cr on BN, which was 2.2 eV too low. Three more were stopped unfinished.", "properties": {"electron barrier": {"bar": "missed, with an error in a change of substrate of 0.63 eV, against a bar of 0.40 and 1.31 for predicting no change", "least_change_taken_as_resolved": "0.65 eV"}, "hole barrier": {"bar": "missed, with an error in a change of substrate of 0.80 eV, against a bar of 0.40 and 1.71 for predicting no change", "least_change_taken_as_resolved": "0.8 eV"}}, "failed": {"a barrier's change between two metals on one substrate": "an error of 0.44 eV, against a bar of 0.40 and 0.38 for predicting no change", "work of separation": "an error in a change of 1.04 J/m², against a bar of 0.45 and 0.54 for predicting no change"}}, "known_limit": "Against measurements of liquid metals on crystals with a gap, this method's works of separation did worse than predicting no change. They are those of ideal, clean faces, and can be many times the measured ones, above all on diamond, SiC and nitrides. Where a line on other endings gives only their values, their warnings weren't printed. Such an ending may have a field, charge in its bands, next to no gap or rearranged atoms, as about half of those in a test of junctions did. Our DFT code often warns that a k-mesh, which is shifted off Γ, lacks the crystal's symmetry. For 107 bulk crystals with that warning, the HSE06 gaps were within 0.1 eV of VASP's. Its effect on the slabs is untested.", "warnings": ["Nothing tests whether the two crystals would react, or whether this interface could be grown. Other faces, endings or oxygen contents can give very different values."], "substrate": {"formula": "CaF2", "space_group": "Fm-3m", "lattice_lengths_A": [5.427, 5.427, 5.427], "face": "(111)", "cells_in_the_ending": 1, "outer_planes_before_relaxing": "F, Ca at 0.8 Å, F at 1.6 Å", "hse06_gap_eV": 9.49, "spin_orbit_coupling_included": false, "bare_ionisation_energy_eV": 9.65, "bare_electron_affinity_eV": 0.16}, "film": {"formula": "Sb2Te", "space_group": "P-3m1", "lattice_lengths_A": [4.316, 4.316, 17.768], "face": "(0001)", "cells_in_the_ending": 1, "outer_planes_before_relaxing": "Te, Sb at 1.7 Å", "bare_work_function_eV": 4.77}, "fit": "3 cells of Sb₂Te(0001) on 4 of CaF₂(111), with [01-10] along [10-1], in 51.0 Å² and 99 atoms; the film is strained by +2.7% and +2.7% in the plane and −3.9% along its normal", "values": {"electron_barrier_eV": 4.57, "hole_barrier_eV": 4.92, "work_of_separation_J_per_m2": 0.21, "shortest_distance_across_A": 3.24, "interface_dipole_eV": 0.04}, "standard_errors": {"electron_barrier_eV": 0.12, "hole_barrier_eV": 0.12, "interface_dipole_eV": 0.04, "shortest_distance_across_A": 0.02}, "definitions": {"electron_barrier_eV": "The substrate's conduction edge less the Fermi level.", "hole_barrier_eV": "The Fermi level less the substrate's valence edge.", "work_of_separation_J_per_m2": "The energy to part the interface into two relaxed slabs, with the film still strained.", "shortest_distance_across_A": "The shortest distance between an atom of the substrate and one of the film.", "interface_dipole_eV": "How far joining raises the film's levels against the substrate's, from where a common vacuum level puts them.", "standard_errors": "Rough allowances for tied endings, a field in a slab or charge in r²SCAN's bands. They aren't statistical, and leave out the method's own error."}, "search": ["the learned potential PET-MAD, with D3's dispersion, relaxed 32 placings of 2 pairs of endings, and has a work of separation of 0.26 J/m² for this one", "CaF₂ ends, before relaxing and in one cell of its face, in F, Ca at 0.8 Å, F at 1.6 Å", "Sb₂Te ends, before relaxing and in one cell of its face, in Te, Sb at 1.7 Å"], "other_endings": ["in the same DFT with Sb₂Te ending in Sb, Sb at 1.5 Å, which ranks 0.00 J/m² behind: electron barrier 4.32 eV, hole barrier 5.17 eV, dipole +0.13 eV and work of separation 0.21 J/m²", "another pair of endings ties with the first, in this ranking or in the potential's alone, so its values could have come first"], "bonding": "shortest distance across 3.24 Å (Te–F, the film's atom first); contacts within 1.17 times their covalent radii and 0.7 Å of both atoms' shortest: none", "structure": {"cell_A": [[7.675, 0.0, 0.0], [-3.837, 6.647, 0.0], [0.0, 0.0, 48.0]], "symbols": "F Ca F F Ca F F Ca F F Ca F F Ca F F Ca F F Ca F F Ca F F Ca F F Ca F F Ca F F Ca F F Ca F F Ca F F Ca F F Ca F F Ca F F Ca F F Ca F F Ca F F Ca F F Ca F F Ca F F Ca F Sb Sb Sb Sb Te Sb Te Sb Te Sb Sb Sb Sb Te Sb Te Sb Te Sb Sb Sb Sb Te Sb Te Sb Te", "substrate_atoms": 72, "positions_from_the_learned_potential_A": [[0.0, 0.0, 6.59], [1.92, 1.11, 7.4], [0.0, 2.22, 8.19], [1.92, 1.11, 9.73], [-0.0, 2.21, 10.51], [3.84, 6.64, 11.3], [0.0, 2.22, 12.87], [0.0, 0.0, 13.66], [1.92, 1.11, 14.44], [0.0, 0.0, 16.01], [1.92, 1.11, 16.79], [0.0, 2.22, 17.57], [1.92, 1.11, 19.16], [0.0, 2.22, 19.92], [7.67, 0.0, 20.73], [0.01, 2.22, 22.28], [-3.83, 6.64, 23.04], [1.92, 1.1, 23.91], [-1.91, 3.33, 6.59], [0.0, 4.43, 7.4], [-1.91, 5.54, 8.19], [0.0, 4.43, 9.73], [-1.92, 5.54, 10.51], [5.76, 3.32, 11.3], [-1.92, 5.54, 12.87], [-1.92, 3.32, 13.66], [0.0, 4.43, 14.44], [-1.92, 3.32, 16.01], [-0.0, 4.43, 16.79], [-1.92, 5.54, 17.57], [0.0, 4.43, 19.16], [-1.92, 5.54, 19.92], [5.76, 3.32, 20.73], [-1.92, 5.54, 22.28], [-1.92, 3.32, 23.03], [-0.02, 4.45, 23.9], [3.84, 0.0, 6.59], [5.76, 1.11, 7.4], [3.84, 2.22, 8.19], [5.76, 1.11, 9.73], [3.83, 2.21, 10.51], [0.0, 6.64, 11.3], [3.84, 2.22, 12.87], [3.84, -0.0, 13.66], [5.76, 1.11, 14.44], [3.84, -0.0, 16.01], [5.76, 1.11, 16.79], [3.84, 2.22, 17.57], [5.76, 1.11, 19.16], [3.84, 2.21, 19.92], [0.0, 6.64, 20.73], [3.84, 2.21, 22.28], [3.84, 0.0, 23.05], [5.79, 1.12, 23.88], [1.92, 3.33, 6.59], [3.84, 4.43, 7.4], [1.92, 5.54, 8.19], [3.84, 4.43, 9.73], [1.92, 5.54, 10.51], [1.92, 3.32, 11.3], [1.92, 5.54, 12.87], [1.92, 3.32, 13.66], [3.84, 4.43, 14.44], [1.92, 3.32, 16.01], [3.84, 4.43, 16.79], [1.92, 5.54, 17.57], [3.84, 4.43, 19.16], [1.92, 5.54, 19.92], [1.92, 3.32, 20.73], [1.92, 5.54, 22.29], [1.92, 3.32, 23.05], [3.83, 4.4, 23.88], [3.26, 3.25, 41.41], [1.98, 1.04, 39.95], [0.7, 3.24, 37.69], [3.26, 3.24, 36.23], [1.98, 1.03, 33.82], [0.7, 3.24, 32.19], [3.29, 3.27, 30.34], [1.98, 1.03, 28.43], [0.76, 3.2, 26.82], [-0.58, 5.47, 41.41], [-1.86, 3.25, 39.95], [-3.14, 5.46, 37.69], [-0.58, 5.46, 36.23], [-1.86, 3.24, 33.82], [-3.14, 5.46, 32.19], [-0.58, 5.42, 30.34], [-1.86, 3.25, 28.43], [-3.13, 5.53, 26.82], [-0.58, 1.03, 41.41], [1.98, 5.47, 39.95], [4.53, 1.02, 37.69], [-0.58, 1.03, 36.23], [1.98, 5.46, 33.82], [4.53, 1.03, 32.19], [7.05, 1.05, 30.34], [1.98, 5.46, 28.41], [4.46, 1.0, 26.82]], "relaxed_positions_A": [[0.0, 0.0, 6.59], [1.92, 1.11, 7.4], [0.0, 2.22, 8.19], [1.92, 1.11, 9.73], [-0.0, 2.21, 10.51], [3.84, 6.64, 11.3], [0.0, 2.22, 12.87], [0.0, 0.0, 13.66], [1.92, 1.11, 14.44], [0.0, 0.0, 16.01], [1.92, 1.11, 16.79], [0.0, 2.22, 17.57], [1.92, 1.11, 19.14], [0.0, 2.21, 19.92], [7.67, 0.0, 20.71], [0.01, 2.22, 22.25], [-3.83, 6.64, 23.04], [1.92, 1.1, 23.84], [-1.91, 3.33, 6.59], [0.0, 4.43, 7.4], [-1.91, 5.54, 8.19], [0.0, 4.43, 9.73], [-1.92, 5.54, 10.51], [5.76, 3.32, 11.3], [-1.92, 5.54, 12.87], [-1.92, 3.32, 13.66], [0.0, 4.43, 14.44], [-1.92, 3.32, 16.01], [0.0, 4.43, 16.79], [-1.92, 5.54, 17.57], [0.0, 4.43, 19.14], [-1.92, 5.54, 19.92], [5.76, 3.32, 20.7], [-1.92, 5.54, 22.25], [-1.92, 3.32, 23.02], [-0.02, 4.45, 23.82], [3.84, 0.0, 6.59], [5.76, 1.11, 7.4], [3.84, 2.22, 8.19], [5.76, 1.11, 9.73], [3.83, 2.21, 10.51], [0.0, 6.64, 11.3], [3.84, 2.22, 12.87], [3.84, 0.0, 13.66], [5.76, 1.11, 14.44], [3.84, 0.0, 16.01], [5.76, 1.11, 16.79], [3.84, 2.22, 17.57], [5.76, 1.11, 19.14], [3.84, 2.21, 19.92], [0.0, 6.64, 20.71], [3.84, 2.21, 22.25], [3.84, 0.0, 23.04], [5.79, 1.12, 23.81], [1.92, 3.33, 6.59], [3.84, 4.43, 7.4], [1.92, 5.54, 8.19], [3.84, 4.43, 9.73], [1.92, 5.54, 10.51], [1.92, 3.32, 11.3], [1.92, 5.54, 12.87], [1.92, 3.32, 13.66], [3.84, 4.43, 14.44], [1.92, 3.32, 16.01], [3.84, 4.43, 16.79], [1.92, 5.54, 17.57], [3.84, 4.43, 19.14], [1.92, 5.54, 19.92], [1.92, 3.32, 20.71], [1.92, 5.54, 22.26], [1.91, 3.32, 23.04], [3.83, 4.4, 23.81], [3.26, 3.26, 41.44], [1.98, 1.05, 39.98], [0.69, 3.25, 37.72], [3.26, 3.25, 36.26], [1.98, 1.04, 33.85], [0.69, 3.25, 32.22], [3.29, 3.28, 30.31], [1.97, 1.04, 28.36], [0.74, 3.21, 26.76], [-0.58, 5.47, 41.44], [-1.86, 3.26, 39.98], [-3.14, 5.46, 37.72], [-0.58, 5.47, 36.26], [-1.86, 3.25, 33.85], [-3.14, 5.47, 32.22], [-0.58, 5.42, 30.31], [-1.86, 3.25, 28.43], [-3.13, 5.53, 26.76], [-0.58, 1.04, 41.44], [1.98, 5.48, 39.98], [4.53, 1.03, 37.72], [-0.58, 1.04, 36.26], [1.98, 5.47, 33.85], [4.53, 1.03, 32.22], [7.05, 1.05, 30.31], [1.97, 5.47, 28.38], [4.47, 1.01, 26.77]], "largest_force_eV_per_A": 0.009}, "run_times": ["structure search with the learned potential PET-MAD and D3 (99 atoms): 156 s on 16 vCPUs (AMD EPYC).", "r²SCAN+rVV10 potentials and edges of a bulk crystal in our DFT code (3 atoms): 9 s on 16 vCPUs (Intel Xeon).", "HSE06 band edges of a bulk crystal in our DFT code (3 atoms): 5 s on 16 vCPUs (Intel Xeon).", "r²SCAN+rVV10 relaxation of a slab in our DFT code, 5 runs (27 to 99 atoms): 21 to 1,442 s each on 16 vCPUs (AMD EPYC, Intel Xeon).", "r²SCAN+rVV10 single point of a slab in our DFT code, 5 runs (27 to 99 atoms): 36 to 263 s each on 16 vCPUs (AMD EPYC, Intel Xeon)."]}